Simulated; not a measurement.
{"series": "Ordered monolayers: R = octyl; bare ZrN(100); 4.77 molecules per nm²", "what_changes": "the head", "about": "These values are gathered from the members' own records, and the series may have further members that aren't given here. A pair of members is compared in the methods that have both. The methods disagree on it if two put it in opposite orders, each by more than any stated margin, and it's otherwise too close to tell if one is within that margin. Signs are counted likewise. A percentage is null where the mean size is within the margin. Agreement between methods doesn't show that they're right.", "quantities": [{"quantity": "the energy of the equation, per molecule, in eV", "methods_and_checks": ["Plane-wave PAW DFT in VASP 6.6.1, at 0 K with no vibrations. rev-vdW-DF2 relaxed the structures, and r²SCAN+rVV10, optB88-vdW and BEEF-vdW are single points on those. This slab is thin: with four more planes, one layer's change of work function went from 0.13 to 0.28 eV, and the energy moved by at most 0.05 eV (4%). These calculations missed our marks against measured monolayers, as their changes of work function are off by 69 to 87%, mostly too negative, and their energies are unchecked. A second, harder search of 55 random layers found a packing over 0.1 eV lower for 3 of them, by up to 0.3 eV (16%). It moved their changes of work function, which depend strongly on the packing, by about 0.14 eV (12%) on average, and by up to 1.6 eV."], "members": [{"member": "R–COOH → RCOO* + ½ H₂", "rev-vdW-DF2": -3.5, "r²SCAN+rVV10": -3.77, "optB88-vdW": -3.98, "BEEF-vdW": -3.26}, {"member": "R–NH₂ → RNH₂*", "rev-vdW-DF2": -1.51, "r²SCAN+rVV10": -1.59, "optB88-vdW": -1.82, "BEEF-vdW": -1.21}, {"member": "R–PO(OH)₂ → RPO₃H* + ½ H₂", "rev-vdW-DF2": -4.44, "r²SCAN+rVV10": -4.78, "optB88-vdW": -4.96, "BEEF-vdW": -4.03}, {"member": "R–SH → RS* + ½ H₂", "rev-vdW-DF2": -2.46, "r²SCAN+rVV10": -2.65, "optB88-vdW": -2.82, "BEEF-vdW": -2.13}], "agreement": {"margin": 0.1, "all methods": {"on_each_member's_sign": {"agree": 4, "disagree": 0}, "on_each_pair's_order": {"agree": 6, "disagree": 0}}, "r²SCAN+rVV10 against rev-vdW-DF2": {"on_each_member's_sign": {"agree": 4, "disagree": 0}, "on_each_pair's_order": {"agree": 6, "disagree": 0}, "mean_difference": -0.22, "mean_absolute_difference_as_percent_of_the_mean_size": 7.4, "mean_absolute_difference_in_changes_between_members_as_percent_of_their_mean_size": 8.7}, "optB88-vdW against rev-vdW-DF2": {"on_each_member's_sign": {"agree": 4, "disagree": 0}, "on_each_pair's_order": {"agree": 6, "disagree": 0}, "mean_difference": -0.417, "mean_absolute_difference_as_percent_of_the_mean_size": 14.0, "mean_absolute_difference_in_changes_between_members_as_percent_of_their_mean_size": 7.6}, "BEEF-vdW against rev-vdW-DF2": {"on_each_member's_sign": {"agree": 4, "disagree": 0}, "on_each_pair's_order": {"agree": 6, "disagree": 0}, "mean_difference": 0.32, "mean_absolute_difference_as_percent_of_the_mean_size": 10.7, "mean_absolute_difference_in_changes_between_members_as_percent_of_their_mean_size": 5.5}}}, {"quantity": "the change of work function, in eV"}]}